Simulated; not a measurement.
{"formula": "Zr5Ga2Se2", "space_group": "Cmce", "property": "plasma frequency and Fermi velocity", "method": {"name": "r²SCAN", "program": "The DFT code and BoltzTraP2 26.3.1", "known_error": "In our tests on 28 metals, its plasma frequencies missed the measured ones by 13% in the median and were mostly too high, most of all in the magnets Fe and FeSn, at 1.7 and 2.6 times the measured."}, "notes": ["BoltzTraP2 interpolated the bands from 1845 irreducible k-points. The sums over the Fermi surface are at 300 K, without spin–orbit coupling. The plasma frequency is Drude's, unscreened. All electrons are taken to have one mean free path λ, which isn't calculated. Correlations that make electrons heavier are left out."], "values": {"plasma_frequency_eV": 1.96, "rms_fermi_velocity_1e5_m_per_s": 2.91, "resistivity_times_mean_free_path_1e-16_ohm_m2": 40.3, "lowest_plasma_frequency_eV": 1.84, "highest_plasma_frequency_eV": 2.16, "resistivity_times_mean_free_path_along_best_axis_1e-16_ohm_m2": 34.3, "resistivity_times_mean_free_path_along_worst_axis_1e-16_ohm_m2": 45.5}, "structure": {"cell": {"a": 13.705, "b": 7.226, "c": 7.148}, "sites": [["Zr", "4a", 0, 0, 0], ["Zr", "16g", 0.1355, 0.1675, 0.3338], ["Ga", "8f", 0, 0.1277, 0.6273], ["Se", "8d", 0.2015, 0, 0]], "relaxed_in": "r²SCAN", "starting_structure": "a guess, made by putting other elements into another crystal's structure, and relaxing or resizing it with learned potentials"}, "ground_state": {"method": "r²SCAN", "program": "dft", "energy_above_hull_meV_per_atom": 7, "magnetic_order": "none"}, "notes_on_the_results": {"notes": ["The plasma frequency is 2.16 eV along a, 1.86 along c and 1.84 along b, with a root mean square of 1.96. On their own k-mesh, these sums have 0.34 states per eV and atom at the Fermi level.", "The resistivity times λ is 34.3 × 10⁻¹⁶ Ω m² along a, 43.0 along b and 45.5 along c, with a harmonic mean of 40.3."]}, "run_times": {"this_property": ["r²SCAN single point with band energies, 10 runs (18 atoms, 128 k-points): from 15 s (bands at 42 k-points) to 95 s (bands at 922 k-points) on 16 vCPUs (AMD EPYC), summing to 9.5 min.", "BoltzTraP2, band interpolation and Boltzmann transport, 5 runs (18 atoms, 12 bands): from 2 s (42 irreducible k-points) to 21 s (1,845 irreducible k-points) on 4 vCPUs (AMD EPYC), summing to 35 s.", "Together these used 2.6 vCPU-hours."]}}